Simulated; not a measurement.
{"material": "Pm-3m TmAu(100) on P-1 In₄Sn₃O₁₂(001)", "family": "metals on semiconductors and insulators", "design": {"substrate": "In4Sn3O12", "film": "TmAu", "fit": 1}, "method": "One abrupt interface between two stoichiometric slabs in vacuum, at 0 K, with the film strained to the substrate. Indices are on the axes of each space group's standard setting. Each crystal was relaxed beforehand in r²SCAN+rVV10 in VASP. The learned potential PET-MAD ranked its faces and endings, and with D3 chose the arrangement, and but for magnetic metals and some other magnets set the film's thinning and inner displacements and each slab's far face, which DFT holds as they are. r²SCAN+rVV10 in our DFT code (PAW, 480 eV, dipole correction) relaxed up to 6 Å on each side of the interface, and the same atoms of each slab alone, for up to three pairs of endings. The values are those of the pair with the highest work of separation less the cost of its two cuts, which is the potential's less what the bare slabs gain in DFT. Band edges are those of the unstrained bulk crystals in HSE06, plus any spin–orbit shift from r²SCAN in VASP, lined up by the atoms' potentials in each slab's middle, and followed to the interface along any field there.", "check_against_measurements": {"summary": "The barriers were compared with published measurements on 249 pairs, whatever face was measured and with a pair's two barriers related by its measured gap, and were 0.45 eV off for electrons and 0.53 for holes (root mean square), with the largest misses on wide gaps. Their differences between two substrates under one metal beat predicting none, though for electrons only narrowly without the gaps of over 5 eV, but those between two metals on one substrate didn't: they were 0.44 eV off against 0.38, though 70% of those measured at 0.2 eV or more had the right sign. The works were compared with those of 62 pairs, mostly from liquid drops on ceramics or glass and then raised by 28% (the median by which the solid metals' calculated surface energies exceed their liquids' measured surface tensions), and were 0.76 J/m² too high on average, most of all on nitrides, SiC and diamond, and their differences were worse than predicting none (1.04 against 0.54 J/m²). The dipole is unchecked. Where two metals' barriers were calculated to differ by 0.65 eV or more, the measured difference was typically a third of that, so a ranking of metals is the calculation's, and may not hold in real contacts. The 25 electron barriers that were calculated at 0.6 eV or less, with 1.5 eV or more for holes, were 0.5 eV too low on average. About a fifth of the library was added after this comparison: most of its magnets, ordered alloys and semimetals, every crystal of over 24 atoms, and those with Pr, Nd or a noble gas. Eleven electron barriers with those metals, seven of them Cr's, were then 0.77 eV off, or 0.43 without Cr on BN, which was 2.2 eV too low. Three more were stopped unfinished.", "properties": {"electron barrier": {"bar": "missed, with an error in a change of substrate of 0.63 eV, against a bar of 0.40 and 1.31 for predicting no change", "least_change_taken_as_resolved": "0.65 eV"}, "hole barrier": {"bar": "missed, with an error in a change of substrate of 0.80 eV, against a bar of 0.40 and 1.71 for predicting no change", "least_change_taken_as_resolved": "0.8 eV"}}, "failed": {"a barrier's change between two metals on one substrate": "an error of 0.44 eV, against a bar of 0.40 and 0.38 for predicting no change", "work of separation": "an error in a change of 1.04 J/m², against a bar of 0.45 and 0.54 for predicting no change"}}, "known_limit": "Against measurements of liquid metals on crystals with a gap, this method's works of separation did worse than predicting no change. They are those of ideal, clean faces, and can be many times the measured ones, above all on diamond, SiC and nitrides. Where our DFT code holds a lanthanide's 4f shell in the core, it uses pslibrary's PAW files with an added f projector. That projector was set by agreement with VASP, so a repeat in VASP isn't wholly independent.", "warnings": ["The 4f electrons of Tm are held in the core, as for a trivalent atom, by pslibrary's PAW files with an added f projector that was set by agreement with VASP.", "Only those faces of In₄Sn₃O₁₂ that have small cells were tried, so it may have one of lower energy.", "In₄Sn₃O₁₂ is an ordered cell, which stands for a crystal whose mixed atoms are usually disordered.", "Nothing tests how far the two crystals would react in time, or whether this interface could be grown. Other faces, endings or oxygen contents can give very different values."], "caution": "Some of these results are doubtful; see the notes after them.", "substrate": {"formula": "In4Sn3O12", "space_group": "P-1", "lattice_lengths_A": [6.178, 6.266, 12.492], "face": "(001)", "cells_in_the_ending": 1, "outer_planes_before_relaxing": "InO₂, SnO at 0.7 Å, O at 1.5 Å, InO at 1.9 Å", "on_the_relaxed_bare_face": "each element's outermost atom lies at a depth of 0.0 Å for O, 0.4 Å for In and 1.2 Å for Sn", "hse06_gap_eV": 2.78, "r2scan_rvv10_gap_without_spin_orbit_coupling_eV": 1.78, "spin_orbit_coupling_included": true, "bare_ionisation_energy_eV": 8.27, "bare_electron_affinity_eV": 5.49}, "film": {"formula": "TmAu", "space_group": "Pm-3m", "lattice_lengths_A": [3.51, 3.51, 3.51], "face": "(100)", "cells_in_the_ending": 1, "outer_planes_before_relaxing": "Tm, Au at 1.8 Å", "on_the_relaxed_bare_face": "each element's outermost atom lies at a depth of 0.0 Å for Tm and 1.4 Å for Au", "note": "The lattice lengths are the unstrained crystal's, and the bare levels the strained film's.", "bare_work_function_eV": 3.5}, "fit": "9 cells of TmAu(100) on 3 of In₄Sn₃O₁₂(001), with [021] along [110], in 114.6 Å² and 300 atoms; the film is strained by +4.1% and −0.7% in the plane and −1.8% along its normal", "values": {"electron_barrier_eV": -0.81, "hole_barrier_eV": 3.59, "work_of_separation_J_per_m2": 4.52, "shortest_distance_across_A": 2.05, "interface_dipole_eV": -1.18}, "standard_errors": {"work_of_separation_J_per_m2": 0.2, "electron_barrier_eV": 0.81, "hole_barrier_eV": 0.81, "interface_dipole_eV": 0.81, "shortest_distance_across_A": 0.01}, "definitions": {"electron_barrier_eV": "The substrate's conduction edge less the Fermi level.", "hole_barrier_eV": "The Fermi level less the substrate's valence edge.", "work_of_separation_J_per_m2": "The energy to part the interface into two relaxed slabs, with the film still strained.", "shortest_distance_across_A": "The shortest distance between an atom of the substrate and one of the film.", "interface_dipole_eV": "How far joining raises the film's levels against the substrate's, from where a common vacuum level puts them.", "standard_errors": "Rough allowances for tied endings, a field in a slab, charge in r²SCAN's bands or a semimetal's gap on the k-mesh. They aren't statistical, and leave out the method's own error."}, "search": ["the learned potential PET-MAD, with D3's dispersion, relaxed 48 placings of 6 pairs of endings, and has a work of separation of 4.35 J/m² for this one", "In₄Sn₃O₁₂ ends, before relaxing and in one cell of its face, in InO₂, SnO at 0.7 Å, O at 1.5 Å, InO at 1.9 Å", "TmAu ends, before relaxing and in one cell of its face, in Tm, Au at 1.8 Å", "the potential has no spin, and was given Y in place of Tm"], "other_endings": ["in the same DFT with In₄Sn₃O₁₂ ending in SnO₂, InO at 0.6 Å, O at 1.4 Å, InO at 1.9 Å, which ranks 0.27 J/m² behind: electron barrier −0.69 eV, hole barrier 3.47 eV, dipole −1.19 eV and work of separation 4.12 J/m², with a bare ionisation energy of 8.17 eV for In₄Sn₃O₁₂ and Tm–O nearest across (its joined cell's furthest atom, of O, moved 2.50 Å; less sure, for charge in r²SCAN's own bands, a negative barrier, a rearranged joined cell and the start of a reaction or of mixing)", "in the same DFT with In₄Sn₃O₁₂ ending in InO, O at 0.5 Å, SnO at 1.3 Å, InO₂ at 1.9 Å (the cut goes through a plane of InO₂, and leaves it partly filled, with InO), which ranks 0.50 J/m² behind: electron barrier −0.89 eV, hole barrier 3.67 eV, dipole −1.33 eV and work of separation 4.01 J/m², with a bare ionisation energy of 8.51 eV for In₄Sn₃O₁₂ and Tm–O nearest across (its joined cell's furthest atom, of O, moved 2.25 Å; less sure, for charge in r²SCAN's own bands, a negative barrier, a rearranged joined cell and the start of a reaction or of mixing)", "another pair of endings ties with the first, in this ranking or in the potential's alone, so its values could have come first"], "bonding": "shortest distance across 2.05 Å (Tm–O, the film's atom first); contacts within 1.17 times their covalent radii and 0.7 Å of both atoms' shortest: Tm–O 20.1 per nm² at 2.05–2.30 Å", "structure": {"cell_A": [[5.167, 6.184, 0.0], [-13.366, 6.184, 0.0], [0.0, 0.0, 51.2]], "symbols": "O O In Sn O O In O O Sn O O In O In O Sn O O O O Sn O In O In O O Sn O O In O O Sn In O O O O In Sn O O In O O Sn O O In O In O Sn O O O O Sn O In O In O O Sn O O In O O Sn In O O O O In Sn O O In O O Sn O O In O In O Sn O O O O Sn O In O In O O Sn O O In O O Sn In O O O O In Sn O O In O O Sn O O In O In O Sn O O O O Sn O In O In O O Sn O O In O O Sn In O O O O In Sn O O In O O Sn O O In O In O Sn O O O O Sn O In O In O O Sn O O In O O Sn In O O O O In Sn O O In O O Sn O O In O In O Sn O O O O Sn O In O In O O Sn O O In O O Sn In O O Au Tm Au Tm Au Tm Au Tm Au Tm Au Tm Au Tm Au Tm Au Tm Au Tm Au Tm Au Tm Au Tm Au Tm Au Tm Au Tm Au Tm Au Tm Au Tm Au Tm Au Tm Au Tm Au Tm Au Tm Au Tm Au Tm Au Tm Au Tm Au Tm Au Tm Au Tm Au Tm Au Tm Au Tm Au Tm Au Tm", "substrate_atoms": 228, "positions_from_the_learned_potential_A": [[-7.91, 5.15, 6.64], [-5.38, 6.7, 6.9], [-9.64, 6.0, 7.03], [-5.27, 8.49, 7.82], [-3.28, 8.29, 7.44], [-5.72, 10.42, 7.97], [-7.7, 11.65, 8.26], [-6.82, 7.69, 8.84], [-9.06, 6.16, 9.11], [-2.54, 8.14, 9.36], [-7.37, 3.92, 9.71], [-4.52, 8.65, 9.82], [-4.85, 10.8, 10.11], [-11.84, 5.73, 10.33], [-5.87, 7.65, 11.18], [-1.85, 7.93, 11.29], [-7.81, 10.61, 11.65], [-8.79, 5.1, 11.77], [-5.97, 9.77, 11.82], [-4.33, 7.72, 12.77], [-6.66, 6.21, 12.81], [-2.49, 6.87, 12.92], [-7.43, 3.45, 13.36], [-4.44, 9.8, 13.43], [-9.83, 5.56, 14.2], [-5.51, 6.76, 14.51], [-5.78, 8.9, 14.77], [-1.88, 7.4, 14.84], [-7.69, 9.38, 15.28], [-7.47, 11.39, 15.66], [-3.45, 9.75, 15.91], [-8.81, 5.77, 16.1], [-4.48, 7.01, 16.42], [-6.87, 9.11, 17.17], [-4.79, 8.86, 17.22], [-11.94, 5.59, 17.7], [-10.05, 4.69, 17.88], [-1.66, 6.21, 17.89], [-5.54, 7.51, 18.78], [-3.33, 9.03, 18.78], [-1.44, 8.13, 18.96], [-8.59, 4.86, 19.44], [-7.51, 10.79, 19.5], [-2.72, 6.71, 20.25], [-4.57, 7.95, 20.57], [-4.76, 10.16, 20.76], [-6.92, 8.52, 21.0], [-6.7, 10.53, 21.38], [-5.32, 6.32, 21.82], [-7.59, 4.83, 21.89], [-1.69, 6.97, 22.16], [-3.55, 8.16, 22.47], [-3.77, 10.1, 23.24], [-5.95, 10.27, 23.3], [-4.7, 6.85, 23.75], [-6.71, 7.51, 23.85], [-9.05, 6.0, 23.89], [-7.4, 3.9, 24.92], [-4.59, 8.63, 24.91], [-6.58, 9.29, 24.97], [-11.51, 6.02, 25.53], [-7.49, 6.07, 25.37], [-1.56, 7.9, 26.47], [-3.4, 9.13, 26.55], [-8.8, 5.2, 26.87], [-6.02, 9.98, 26.9], [-10.76, 5.72, 27.41], [-4.42, 7.85, 27.89], [-12.63, 6.25, 28.14], [-6.48, 8.4, 28.23], [-5.63, 3.18, 29.77], [-10.04, 5.21, 29.3], [-7.96, 4.78, 28.9], [-3.52, 7.88, 29.92], [-1.02, 6.53, 31.39], [-5.69, 8.67, 30.29], [-8.92, 11.33, 6.64], [-11.56, 6.7, 6.9], [2.72, 6.0, 7.03], [1.92, 2.3, 7.82], [-9.46, 8.29, 7.44], [1.47, 4.24, 7.97], [-0.52, 5.46, 8.26], [0.37, 1.51, 8.84], [3.3, 6.16, 9.11], [-8.71, 8.14, 9.36], [-8.38, 10.11, 9.71], [-10.7, 8.65, 9.82], [2.34, 4.61, 10.11], [0.51, 5.73, 10.33], [-12.05, 7.65, 11.18], [-8.03, 7.93, 11.29], [-0.62, 4.43, 11.65], [3.56, 5.1, 11.77], [1.22, 3.58, 11.82], [-10.5, 7.72, 12.77], [-12.84, 6.21, 12.81], [-8.67, 6.87, 12.92], [-8.44, 9.63, 13.36], [2.75, 3.62, 13.43], [2.53, 5.56, 14.2], [-11.69, 6.76, 14.51], [1.41, 2.71, 14.77], [-8.06, 7.4, 14.84], [-0.5, 3.19, 15.28], [-0.28, 5.2, 15.66], [-9.63, 9.75, 15.91], [3.54, 5.77, 16.1], [-10.65, 7.01, 16.42], [0.32, 2.93, 17.17], [-10.96, 8.86, 17.22], [0.42, 5.59, 17.7], [2.31, 4.69, 17.88], [-7.84, 6.21, 17.89], [-11.72, 7.51, 18.78], [-9.51, 9.03, 18.78], [-7.62, 8.13, 18.96], [3.76, 4.86, 19.44], [-0.33, 4.61, 19.5], [-8.9, 6.71, 20.25], [-10.74, 7.95, 20.57], [2.43, 3.97, 20.76], [0.27, 2.34, 21.0], [0.49, 4.35, 21.38], [-11.49, 6.32, 21.82], [-8.61, 11.01, 21.89], [-7.87, 6.97, 22.16], [-9.73, 8.16, 22.47], [-9.95, 10.1, 23.24], [1.24, 4.09, 23.3], [-10.88, 6.85, 23.75], [0.48, 1.33, 23.85], [3.3, 6.0, 23.89], [-8.41, 10.17, 24.91], [-10.75, 8.64, 24.94], [0.6, 3.1, 24.96], [0.81, 6.01, 25.58], [4.84, 6.08, 25.48], [-7.58, 7.94, 26.33], [-9.45, 9.13, 26.56], [3.65, 5.14, 27.08], [1.25, 3.75, 26.88], [1.68, 5.64, 27.4], [-10.49, 7.74, 27.86], [-0.08, 5.94, 28.63], [0.7, 2.23, 28.21], [-8.44, 9.31, 28.51], [2.53, 5.65, 29.41], [-8.69, 11.2, 29.21], [-9.66, 8.08, 29.9], [-8.41, 5.63, 31.57], [1.16, 3.17, 30.11], [-1.73, 5.15, 6.64], [0.8, 6.7, 6.9], [-3.46, 6.0, 7.03], [-4.26, 2.3, 7.82], [-2.27, 2.1, 7.44], [-4.71, 4.24, 7.97], [-6.69, 5.46, 8.26], [-0.64, 7.69, 8.84], [-2.88, 6.16, 9.11], [-1.52, 1.96, 9.36], [-1.19, 3.92, 9.71], [-3.51, 2.46, 9.82], [-3.84, 4.61, 10.11], [-5.67, 5.73, 10.33], [0.3, 7.65, 11.18], [-0.84, 1.75, 11.29], [-6.8, 4.43, 11.65], [-2.62, 5.1, 11.77], [-4.96, 3.58, 11.82], [-3.31, 1.54, 12.77], [-0.49, 6.21, 12.81], [-1.48, 0.69, 12.92], [-1.25, 3.45, 13.36], [-3.43, 3.62, 13.43], [-3.65, 5.56, 14.2], [0.67, 6.76, 14.51], [-4.77, 2.71, 14.77], [-0.87, 1.21, 14.84], [-6.68, 3.19, 15.28], [-6.45, 5.2, 15.66], [-2.44, 3.56, 15.91], [-2.63, 5.77, 16.1], [1.7, 7.01, 16.42], [-5.86, 2.93, 17.17], [-3.77, 2.67, 17.22], [-5.76, 5.59, 17.7], [-3.87, 4.69, 17.88], [4.52, 6.21, 17.89], [0.64, 7.51, 18.78], [-2.32, 2.85, 18.78], [-0.43, 1.95, 18.96], [-2.41, 4.86, 19.44], [-6.5, 4.61, 19.5], [3.46, 6.71, 20.25], [-3.55, 1.77, 20.57], [-3.75, 3.97, 20.76], [-0.74, 8.52, 21.0], [-5.68, 4.35, 21.38], [0.86, 6.32, 21.82], [-1.42, 4.83, 21.89], [-0.68, 0.78, 22.16], [-2.54, 1.98, 22.47], [-2.76, 3.92, 23.24], [-4.93, 4.09, 23.3], [1.47, 6.85, 23.75], [-0.53, 7.51, 23.85], [-2.87, 6.0, 23.89], [-1.22, 4.0, 24.89], [-3.5, 2.42, 24.83], [-5.53, 3.1, 24.92], [-5.33, 5.86, 25.49], [-1.36, 6.06, 25.43], [-0.5, 1.83, 26.31], [-2.36, 2.94, 26.51], [-2.54, 5.08, 27.01], [-4.8, 3.52, 26.76], [-4.75, 5.52, 27.48], [1.82, 7.67, 27.8], [-7.24, 6.65, 29.22], [-0.3, 8.22, 28.16], [-1.3, 3.08, 28.64], [-4.42, 6.04, 31.07], [-1.98, 5.08, 29.02], [-2.28, 1.56, 29.69], [-0.92, 1.02, 31.41], [1.44, 7.64, 31.21], [-3.44, 7.7, 44.56], [-1.26, 9.07, 43.0], [-3.43, 7.7, 41.16], [-1.25, 9.07, 39.4], [-3.43, 7.7, 37.68], [-1.35, 9.06, 35.77], [-3.42, 8.35, 33.66], [-0.65, 8.64, 31.69], [-6.98, 8.38, 44.56], [-4.8, 9.76, 43.0], [-6.97, 8.39, 41.16], [-4.79, 9.76, 39.4], [-6.97, 8.38, 37.68], [-4.8, 9.97, 35.63], [-6.83, 8.76, 33.75], [-4.99, 10.42, 31.37], [-10.53, 9.07, 44.56], [-8.35, 10.44, 43.0], [-10.52, 9.08, 41.16], [-8.34, 10.45, 39.4], [-10.52, 9.07, 37.68], [-8.23, 10.36, 35.86], [-10.5, 9.37, 34.11], [-8.84, 11.18, 32.29], [-0.71, 3.57, 44.56], [1.48, 4.95, 43.0], [-0.69, 3.58, 41.16], [1.48, 4.95, 39.4], [-0.69, 3.58, 37.68], [1.43, 4.91, 35.9], [-0.34, 4.05, 33.65], [0.75, 5.44, 30.87], [-4.25, 4.26, 44.56], [-2.07, 5.63, 43.0], [-4.24, 4.27, 41.16], [-2.06, 5.64, 39.4], [-4.24, 4.26, 37.68], [-2.06, 5.57, 35.84], [-4.29, 4.0, 34.22], [-2.78, 5.74, 32.31], [-7.79, 4.95, 44.56], [-5.61, 6.32, 43.0], [-7.78, 4.95, 41.16], [-5.6, 6.32, 39.4], [-7.78, 4.95, 37.68], [-5.48, 6.53, 35.44], [-7.56, 4.95, 34.12], [-6.35, 6.77, 31.27], [-11.34, 5.63, 44.56], [-9.16, 7.01, 43.0], [-11.33, 5.64, 41.16], [-9.15, 7.01, 39.4], [-11.33, 5.64, 37.68], [-9.04, 7.04, 36.01], [-11.57, 5.67, 33.7], [-9.19, 7.13, 32.84], [3.65, 6.32, 44.56], [0.66, 1.51, 43.0], [3.66, 6.33, 41.16], [0.67, 1.51, 39.4], [3.66, 6.32, 37.68], [0.76, 1.53, 35.7], [3.64, 6.28, 34.68], [0.98, 2.03, 31.89], [0.11, 7.01, 44.56], [-2.88, 2.2, 43.0], [0.12, 7.01, 41.16], [-2.87, 2.2, 39.4], [0.12, 7.01, 37.68], [-2.93, 2.22, 36.08], [0.2, 7.02, 34.38], [-2.38, 2.05, 32.8]], "relaxed_positions_A": [[-7.91, 5.15, 6.64], [-5.38, 6.7, 6.9], [-9.64, 6.0, 7.03], [-5.27, 8.49, 7.82], [-3.28, 8.29, 7.44], [-5.72, 10.42, 7.97], [-7.7, 11.65, 8.26], [-6.82, 7.69, 8.84], [-9.06, 6.16, 9.11], [-2.54, 8.14, 9.36], [-7.37, 3.92, 9.71], [-4.52, 8.65, 9.82], [-4.85, 10.8, 10.11], [-11.84, 5.73, 10.33], [-5.87, 7.65, 11.18], [-1.85, 7.93, 11.29], [-7.81, 10.61, 11.65], [-8.79, 5.1, 11.77], [-5.97, 9.77, 11.82], [-4.33, 7.72, 12.77], [-6.66, 6.21, 12.81], [-2.49, 6.87, 12.92], [-7.43, 3.45, 13.36], [-4.44, 9.8, 13.43], [-9.83, 5.56, 14.2], [-5.51, 6.76, 14.51], [-5.78, 8.9, 14.77], [-1.88, 7.4, 14.84], [-7.69, 9.38, 15.28], [-7.47, 11.39, 15.66], [-3.45, 9.75, 15.91], [-8.81, 5.77, 16.1], [-4.48, 7.01, 16.42], [-6.87, 9.11, 17.17], [-4.79, 8.86, 17.22], [-11.94, 5.59, 17.7], [-10.05, 4.69, 17.88], [-1.66, 6.21, 17.89], [-5.54, 7.51, 18.78], [-3.33, 9.03, 18.78], [-1.44, 8.13, 18.96], [-8.59, 4.86, 19.44], [-7.51, 10.79, 19.5], [-2.72, 6.71, 20.25], [-4.57, 7.95, 20.57], [-4.76, 10.16, 20.76], [-6.92, 8.52, 21.0], [-6.7, 10.53, 21.38], [-5.32, 6.32, 21.82], [-7.59, 4.83, 21.89], [-1.69, 6.97, 22.16], [-3.55, 8.16, 22.47], [-3.77, 10.1, 23.24], [-5.95, 10.27, 23.3], [-4.7, 6.85, 23.75], [-6.71, 7.51, 23.85], [-9.05, 6.0, 23.89], [-7.43, 3.96, 24.89], [-4.59, 8.62, 24.92], [-6.57, 9.3, 25.0], [-11.5, 6.01, 25.54], [-7.53, 6.1, 25.41], [-1.55, 7.95, 26.32], [-3.39, 9.15, 26.57], [-8.77, 5.28, 26.96], [-5.95, 10.02, 26.91], [-10.8, 5.77, 27.47], [-4.41, 7.85, 27.91], [-12.69, 6.24, 28.3], [-6.48, 8.51, 28.28], [-5.03, 2.76, 30.04], [-9.94, 5.33, 29.36], [-7.82, 4.94, 28.9], [-3.31, 7.98, 29.89], [-1.1, 5.94, 31.28], [-5.64, 8.81, 30.3], [-8.92, 11.33, 6.64], [-11.56, 6.7, 6.9], [2.72, 6.0, 7.03], [1.92, 2.3, 7.82], [-9.46, 8.29, 7.44], [1.47, 4.24, 7.97], [-0.52, 5.46, 8.26], [0.37, 1.51, 8.84], [3.3, 6.16, 9.11], [-8.71, 8.14, 9.36], [-8.38, 10.11, 9.71], [-10.7, 8.65, 9.82], [2.34, 4.61, 10.11], [0.51, 5.73, 10.33], [-12.05, 7.65, 11.18], [-8.03, 7.93, 11.29], [-0.62, 4.43, 11.65], [3.56, 5.1, 11.77], [1.22, 3.58, 11.82], [-10.5, 7.72, 12.77], [-12.84, 6.21, 12.81], [-8.67, 6.87, 12.92], [-8.44, 9.63, 13.36], [2.75, 3.62, 13.43], [2.53, 5.56, 14.2], [-11.69, 6.76, 14.51], [1.41, 2.71, 14.77], [-8.06, 7.4, 14.84], [-0.5, 3.19, 15.28], [-0.28, 5.2, 15.66], [-9.63, 9.75, 15.91], [3.54, 5.77, 16.1], [-10.65, 7.01, 16.42], [0.32, 2.93, 17.17], [-10.96, 8.86, 17.22], [0.42, 5.59, 17.7], [2.31, 4.69, 17.88], [-7.84, 6.21, 17.89], [-11.72, 7.51, 18.78], [-9.51, 9.03, 18.78], [-7.62, 8.13, 18.96], [3.76, 4.86, 19.44], [-0.33, 4.61, 19.5], [-8.9, 6.71, 20.25], [-10.74, 7.95, 20.57], [2.43, 3.97, 20.76], [0.27, 2.34, 21.0], [0.49, 4.35, 21.38], [-11.49, 6.32, 21.82], [-8.61, 11.01, 21.89], [-7.87, 6.97, 22.16], [-9.73, 8.16, 22.47], [-9.95, 10.1, 23.24], [1.24, 4.09, 23.3], [-10.88, 6.85, 23.75], [0.48, 1.33, 23.85], [3.3, 6.0, 23.89], [-8.39, 10.15, 24.86], [-10.72, 8.64, 24.92], [0.64, 3.11, 25.02], [0.83, 6.0, 25.57], [4.86, 6.09, 25.45], [-7.57, 8.0, 26.36], [-9.51, 9.2, 26.62], [3.61, 5.17, 26.83], [1.3, 3.73, 26.92], [1.76, 5.68, 27.4], [-10.52, 7.75, 27.9], [-0.02, 5.86, 28.59], [0.56, 2.23, 28.26], [-8.47, 9.43, 28.52], [2.58, 5.29, 29.28], [-8.73, 11.21, 29.49], [-9.51, 7.88, 29.87], [-8.15, 5.71, 31.6], [0.91, 2.93, 30.27], [-1.73, 5.15, 6.64], [0.8, 6.7, 6.9], [-3.46, 6.0, 7.03], [-4.26, 2.3, 7.82], [-2.27, 2.1, 7.44], [-4.71, 4.24, 7.97], [-6.69, 5.46, 8.26], [-0.64, 7.69, 8.84], [-2.88, 6.16, 9.11], [-1.52, 1.96, 9.36], [-1.19, 3.92, 9.71], [-3.51, 2.46, 9.82], [-3.84, 4.61, 10.11], [-5.67, 5.73, 10.33], [0.3, 7.65, 11.18], [-0.84, 1.75, 11.29], [-6.8, 4.43, 11.65], [-2.62, 5.1, 11.77], [-4.96, 3.58, 11.82], [-3.31, 1.54, 12.77], [-0.49, 6.21, 12.81], [-1.48, 0.69, 12.92], [-1.25, 3.45, 13.36], [-3.43, 3.62, 13.43], [-3.65, 5.56, 14.2], [0.67, 6.76, 14.51], [-4.77, 2.71, 14.77], [-0.87, 1.21, 14.84], [-6.68, 3.19, 15.28], [-6.45, 5.2, 15.66], [-2.44, 3.56, 15.91], [-2.63, 5.77, 16.1], [1.7, 7.01, 16.42], [-5.86, 2.93, 17.17], [-3.77, 2.67, 17.22], [-5.76, 5.59, 17.7], [-3.87, 4.69, 17.88], [4.52, 6.21, 17.89], [0.64, 7.51, 18.78], [-2.32, 2.85, 18.78], [-0.43, 1.95, 18.96], [-2.41, 4.86, 19.44], [-6.5, 4.61, 19.5], [3.46, 6.71, 20.25], [-3.55, 1.77, 20.57], [-3.75, 3.97, 20.76], [-0.74, 8.52, 21.0], [-5.68, 4.35, 21.38], [0.86, 6.32, 21.82], [-1.42, 4.83, 21.89], [-0.68, 0.78, 22.16], [-2.54, 1.98, 22.47], [-2.76, 3.92, 23.24], [-4.93, 4.09, 23.3], [1.47, 6.85, 23.75], [-0.53, 7.51, 23.85], [-2.87, 6.0, 23.89], [-1.2, 3.98, 24.88], [-3.52, 2.44, 24.86], [-5.56, 3.1, 24.98], [-5.38, 5.87, 25.46], [-1.35, 6.06, 25.4], [-0.47, 1.83, 26.31], [-2.39, 2.95, 26.56], [-2.71, 5.21, 26.85], [-4.87, 3.54, 26.84], [-4.78, 5.58, 27.43], [1.8, 7.7, 27.89], [-7.47, 6.95, 29.32], [-0.43, 8.17, 28.19], [-1.34, 3.34, 28.41], [-4.32, 6.25, 31.02], [-2.04, 5.33, 28.87], [-2.85, 2.53, 29.93], [-0.47, 0.57, 31.98], [1.38, 6.9, 31.53], [-3.51, 7.42, 44.5], [-1.33, 8.79, 42.95], [-3.5, 7.42, 41.11], [-1.32, 8.79, 39.35], [-3.5, 7.42, 37.62], [-1.35, 8.87, 35.78], [-3.38, 7.62, 34.05], [-0.51, 7.94, 31.79], [-7.06, 8.1, 44.5], [-4.87, 9.47, 42.95], [-7.04, 8.11, 41.11], [-4.87, 9.48, 39.35], [-7.04, 8.1, 37.62], [-4.85, 9.49, 35.82], [-6.64, 8.56, 33.74], [-4.72, 10.49, 31.28], [-10.6, 8.79, 44.5], [-8.42, 10.16, 42.95], [-10.59, 8.79, 41.11], [-8.41, 10.16, 39.35], [-10.59, 8.79, 37.62], [-8.24, 10.02, 35.89], [-10.54, 8.96, 34.4], [-8.38, 10.92, 32.57], [-0.78, 3.29, 44.5], [1.4, 4.67, 42.95], [-0.77, 3.3, 41.11], [1.41, 4.67, 39.35], [-0.77, 3.29, 37.62], [1.25, 4.62, 35.9], [-0.72, 3.36, 34.26], [0.81, 5.11, 30.52], [-4.32, 3.98, 44.5], [-2.14, 5.35, 42.95], [-4.31, 3.99, 41.11], [-2.13, 5.36, 39.35], [-4.31, 3.98, 37.62], [-2.27, 5.44, 35.72], [-4.29, 3.72, 34.2], [-2.89, 5.24, 32.1], [-7.87, 4.67, 44.5], [-5.69, 6.04, 42.95], [-7.85, 4.67, 41.11], [-5.68, 6.04, 39.35], [-7.86, 4.67, 37.62], [-5.74, 6.15, 35.41], [-8.07, 4.57, 34.24], [-6.25, 6.94, 31.2], [-11.41, 5.35, 44.5], [-9.23, 6.73, 42.95], [-11.4, 5.36, 41.11], [-9.22, 6.73, 39.35], [-11.4, 5.36, 37.62], [-9.26, 6.67, 36.04], [-11.08, 5.38, 33.85], [-8.95, 7.11, 32.89], [3.58, 6.04, 44.5], [0.59, 1.23, 42.95], [3.59, 6.05, 41.11], [0.6, 1.23, 39.35], [3.59, 6.04, 37.62], [0.65, 1.14, 35.68], [3.49, 5.82, 34.76], [1.17, 1.83, 32.02], [0.03, 6.73, 44.5], [-2.95, 1.92, 42.95], [0.04, 6.73, 41.11], [-2.94, 1.92, 39.35], [0.04, 6.73, 37.62], [-2.9, 2.0, 35.97], [0.09, 6.84, 34.51], [-2.26, 1.44, 32.69]], "largest_force_eV_per_A": 0.044}, "notes_on_the_results": {"warnings": ["The Fermi level has reached r²SCAN's own conduction band, whose carriers hold it back, so the barriers are less sure. The edges are read just behind the relaxed atoms.", "A negative barrier's size isn't reliable, since the edges were corrected after the charge had settled, and the k-mesh misses the band's extremum. It means that there is little or no barrier, and that the other is about the gap.", "The joined cell has rearranged, moving an atom of O in In₄Sn₃O₁₂ by 3.0 Å and an atom of Tm in TmAu by 2.1 Å, and another search could end elsewhere.", "The crystals have begun to react or mix, and the values include that. These atoms have lost at least half of their shortest bonds to their own crystal, and are bonded to the other: 5 O of In₄Sn₃O₁₂ (from In to Tm), 2 O of In₄Sn₃O₁₂ (from Sn to Tm) and 1 Tm of TmAu (from Au to O).", "In the joined cell, through much of the slab of TmAu, some distances between neighbours have changed by about 0.3 Å beyond any strain, so it may no longer have the structure that is named."]}, "run_times": ["structure search with the learned potential PET-MAD and D3 (300 atoms): 1,162 s on 16 vCPUs (Intel Xeon).", "r²SCAN+rVV10 potentials and edges of a bulk crystal in our DFT code (38 atoms): 14 s on 16 vCPUs (AMD EPYC).", "HSE06 band edges of a bulk crystal in our DFT code (38 atoms): 17 s on 60 vCPUs (AMD EPYC).", "r²SCAN+rVV10 relaxation of a slab in our DFT code, 7 runs (72 to 300 atoms): 279 to 2,988 s each on 16 vCPUs (AMD EPYC, Intel Xeon).", "r²SCAN+rVV10 single point of a slab in our DFT code, 3 runs (300 atoms): 397 to 677 s each on 60 vCPUs (Intel Xeon).", "r²SCAN+rVV10 single point of a slab in our DFT code, 4 runs (72 to 228 atoms): 97 to 437 s each on 16 vCPUs (AMD EPYC, Intel Xeon)."]}